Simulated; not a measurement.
{"formula": "K2RhO3", "space_group": "P6_3/mcm", "property": "orbital make-up of the electronic states", "method": {"name": "r²SCAN, with Löwdin's projections of the states", "program": "our DFT code", "known_error": "In our tests on 61 crystals, our DFT code and VASP agreed within 0.05 eV on a centre and 1 point on a share nine times in ten, but another choice of orbitals often changes a share by 10 to 60% of itself, and typically moves a centre by 0.1 eV, or by 0.3 for an early metal's d and 0.7 for a metal's p."}, "notes": ["Our DFT code projects the states on free atoms' orbitals, made orthogonal by Löwdin's method, and our own script averages over energy, so counts and shares are approximate.", "A shell's centre is the mean energy of the middle 80% of its filled states, over all its element's atoms, and its marks are the means around their 10% and 90% points. Its count includes its share of the bonds, so a formally empty shell has one too.", "What a shell has below the lowest energy that is counted, as in the 2s bands of N, O and F, is left out, so its count can be short.", "Energies are from the valence-band top, and states are counted down to −12 eV, or −17 for K 3p. A shell may have gaps between its marks, so its centre is a mean and needn't be a level. Weight in a distant band can pull a mark far out, and the centre too.", "The shares of the highest filled and the lowest empty state are means over any states that are degenerate with them. Those within 0.3 eV can differ, since a flatter band nearby can outweigh that state.", "The rest of the states lies in shells that aren't named, such as most elements' outer s, or in no orbital, as between the atoms. Most metals' empty p shells aren't projected on, so their neighbours' counts and shares take in part of that weight.", "The remaining notes are on the crystal's structure and ground state.", "r²SCAN can choose the wrong magnetic order, or give one to a crystal that really has none."], "caution": "The crystal's structure or ground state is in some doubt; see the notes after the results.", "values": {"filled_shells": {"K 3p": {"electrons_per_atom": 5.9, "centre_eV": -13.29, "lower_mark_eV": -14.1, "upper_mark_eV": -12.7}, "Rh 4d": {"electrons_per_atom": 7.0, "centre_eV": -2.85, "lower_mark_eV": -5.4, "upper_mark_eV": -0.1}, "O 2p": {"electrons_per_atom": 5.0, "centre_eV": -2.94, "lower_mark_eV": -5.2, "upper_mark_eV": -0.8}}, "shares_within_0.3_eV_of_the_valence_band_top_percent": {"Rh 4d": 61, "O 2p": 36, "the rest": 3}, "shares_within_0.3_eV_of_the_conduction_band_bottom_percent": {"Rh 4d": 51, "O 2p": 45, "the rest": 4}, "shares_of_the_highest_filled_state_percent": {"Rh 4d": 50, "O 2p": 47, "the rest": 3}, "shares_of_the_lowest_empty_state_percent": {"Rh 4d": 52, "O 2p": 43, "the rest": 4}}, "structure": {"cell": {"a": 5.956, "c": 5.643}, "sites": [["K", "4d", "1/3", "2/3", 0], ["Rh", "2b", 0, 0, 0], ["O", "6g", 0.2454, 0, 0.25]], "relaxed_in": "r²SCAN", "starting_structure": "a guess, made by putting other elements into another crystal's structure, and relaxing or resizing it with learned potentials"}, "ground_state": {"method": "r²SCAN", "program": "our DFT code", "energy_above_hull_meV_per_atom": 2, "magnetic_order": "antiferromagnetic"}, "notes_on_the_results": {"notes": ["The highest energy at which K 3p holds most of the states is −12.29 eV, and the next band begins 5.95 eV above that.", "The remaining notes are on the crystal's structure and ground state.", "Learned potentials relaxed some other structures of this formula and put them higher, and DFT didn't calculate them, so one may still be lower.", "Without a U, the gap in r²SCAN of a compound with moments on an open d shell can be several times too narrow.", "The ground state leaves out spin–orbit coupling, which is strong on Rh, and can change or remove the moments, and with them the order and any gap."]}, "run_times": {"this_property": ["Our DFT code, r²SCAN single point with density of states (24 atoms, 108 k-points, 605-point k-mesh for the density of states, spin-polarised): 73 s on 16 vCPUs (Intel Xeon)."]}}